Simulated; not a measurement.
{"formula": "Ba5Ir2O9", "space_group": "P321", "property": "magnetic ground state among collinear orders", "method": {"name": "r²SCAN", "program": "dft", "known_error": "On insulators without a U in our tests, it told rightly whether a magnet has a net moment or is an antiferromagnet in 124 of 135, missed measured ordered moments by 0.4 μB on average, and gave an order to 9 of 22 that really have none. Its competing phases and elements may have used one too. Put on one zero, their energies agreed within 0.13 meV per atom in nine of ten, but about one magnetic run in fifty ended in another state."}, "notes": ["The values leave out spin–orbit coupling."], "caution": "Some of these results are doubtful; see the notes after them.", "values": {"magnetic_order": "none", "kind_of_order_is_decided_in_this_method": true, "net_moment_μB_per_formula_unit": 0.0}, "structure": {"cell": {"a": 10.173, "c": 8.882}, "sites": [["Ba", "1a", 0, 0, 0], ["Ba", "2d", "1/3", "2/3", 0.2463], ["Ba", "3e", 0.6342, 0, 0], ["Ba", "3f", 0.6717, 0, 0.5], ["Ba", "6g", 0.0335, 0.3371, 0.7351], ["Ir", "2c", 0, 0, 0.3598], ["Ir", "2d", "1/3", "2/3", 0.6052], ["Ir", "2d", "1/3", "2/3", 0.8854], ["O", "3f", 0.1596, 0, 0.5], ["O", "6g", 0.0076, 0.8402, 0.2272], ["O", "6g", 0.1604, 0.6503, 0.7455], ["O", "6g", 0.1802, 0.4966, 0.0182], ["O", "6g", 0.1816, 0.5028, 0.4724]], "relaxed_in": "r²SCAN", "starting_structure": "a guess, made by putting other elements into another crystal's structure, and relaxing or resizing it with learned potentials"}, "ground_state": {"method": "r²SCAN", "program": "dft", "energy_above_hull_meV_per_atom": 0}, "notes_on_the_results": {"notes": ["No moments survive from a start with parallel spins.", "The ground state's band edges weren't searched for again with spin–orbit coupling, so its gap with that may be too wide.", "In r²SCAN, a gap as narrow as this crystal's is often half the real one, or less."]}}